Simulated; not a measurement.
{"material": "amorphous Si₆₉Sr₃₁ oxynitride with 35% N", "family": "silicate, aluminate and oxynitride glasses", "design": {"Al": 0, "Mg": 0, "Sr": 31, "La": 0, "Y": 0, "Sc": 0, "Ta": 0, "Ti": 0, "nitrogen": 35}, "nominal_atomic_percent": {"Si": 28.3, "Sr": 12.71, "O": 38.34, "N": 20.65}, "method": "One small cell of this glass, which a learned potential quenched from the melt. r²SCAN in the DFT code relaxed the atoms without spin, in a cell whose volume the potential had set, and HSE06 was run on the result. A gap lies between a cell's highest filled and lowest empty levels at Γ, so tail and defect states count. The formation energy is from the elements' crystals and O₂ and N₂ molecules, with no correction. The quench is many orders of magnitude faster than any real melt's, and the glass has no hydrogen or pores, so a deposited film may be denser or lighter. This composition may crystallise, unmix or lose nitrogen when it is really melted.", "check_against_measurements": "None of these values has been checked against measurements.", "atoms_in_the_cell": {"N": 16, "O": 30, "Si": 22, "Sr": 10}, "shows_crystalline_order": false, "formation_energy_ev_per_atom": -2.345, "r2scan_gap_ev": 3.121, "hse06_gap_ev": 4.007, "relaxation": {"converged": true, "steps": 7, "energy_change_ev": -0.156, "largest_force_left_ev_per_angstrom": 0.044}, "structure_from_the_learned_potential": {"cubic_cell_side_angstrom": 10.323, "positions_angstrom": {"N": [[4.761, 7.07, 4.086], [7.238, 6.649, 8.503], [3.849, 5.511, 2.024], [10.128, 2.647, 0.32], [2.033, 6.478, 4.264], [9.788, 7.765, 5.027], [9.417, 2.558, 3.16], [8.493, 5.019, 0.202], [1.83, 3.35, 3.751], [7.636, 1.709, 5.386], [6.733, 0.25, 7.659], [3.747, 10.138, 8.298], [6.776, 5.513, 2.595], [7.108, 6.474, 5.61], [5.757, 8.806, 9.676], [0.183, 3.907, 8.495]], "O": [[1.022, 4.997, 0.607], [3.885, 2.396, 9.377], [5.346, 8.229, 7.091], [8.438, 9.121, 9.291], [7.027, 3.803, 8.532], [1.518, 9.27, 5.95], [5.344, 3.228, 1.672], [9.977, 5.035, 4.366], [7.695, 9.22, 5.698], [1.078, 8.861, 0.331], [10.132, 2.674, 5.483], [2.741, 0.681, 0.518], [9.646, 9.679, 7.133], [2.273, 4.005, 6.593], [9.466, 6.625, 2.247], [0.428, 0.584, 1.817], [4.039, 4.547, 4.641], [0.399, 5.866, 6.583], [7.573, 7.449, 0.78], [5.041, 5.659, 7.45], [3.755, 2.201, 5.432], [9.789, 0.135, 4.523], [5.819, 5.234, 0.093], [2.119, 6.032, 8.474], [9.068, 1.39, 8.542], [1.439, 1.292, 8.698], [8.153, 0.992, 1.413], [2.411, 9.274, 2.559], [7.402, 7.868, 3.56], [5.504, 0.175, 4.978]], "Si": [[0.229, 3.517, 4.055], [8.145, 6.076, 1.566], [2.841, 3.462, 5.078], [10.299, 9.336, 5.622], [1.336, 4.945, 7.598], [8.081, 7.803, 5.068], [6.814, 0.286, 5.868], [1.719, 9.985, 1.32], [7.156, 5.142, 9.414], [0.535, 6.334, 4.969], [3.59, 5.919, 3.753], [6.314, 6.625, 3.892], [5.397, 4.863, 1.694], [10.081, 4.344, 10.234], [6.136, 6.754, 7.072], [3.043, 1.017, 9.219], [9.12, 1.641, 4.642], [7.213, 8.023, 9.619], [8.428, 10.257, 8.098], [5.317, 9.508, 8.215], [0.114, 2.207, 8.995], [9.557, 1.743, 1.655]], "Sr": [[1.498, 6.907, 1.849], [1.408, 8.579, 8.263], [5.651, 2.341, 3.901], [4.139, 6.729, 9.563], [8.54, 4.217, 6.571], [2.654, 3.257, 1.31], [3.544, 9.156, 4.714], [4.745, 3.326, 7.375], [6.479, 1.832, 10.177], [8.985, 9.057, 2.068]]}}, "structure_relaxed_by_dft": {"cubic_cell_side_angstrom": 10.323, "positions_angstrom": {"N": [[4.768, 7.062, 4.121], [7.199, 6.659, 8.514], [3.84, 5.505, 2.037], [10.126, 2.644, 0.308], [2.043, 6.471, 4.266], [9.795, 7.76, 5.032], [9.46, 2.526, 3.147], [8.484, 5.017, 0.204], [1.838, 3.333, 3.758], [7.618, 1.663, 5.338], [6.747, 0.238, 7.646], [3.748, 10.121, 8.319], [6.765, 5.549, 2.566], [7.098, 6.469, 5.606], [5.786, 8.856, 9.702], [0.202, 3.925, 8.514]], "O": [[0.977, 4.992, 0.658], [3.913, 2.39, 9.384], [5.359, 8.238, 7.11], [8.466, 9.133, 9.281], [7.047, 3.819, 8.493], [1.511, 9.266, 5.948], [5.346, 3.225, 1.706], [9.986, 5.019, 4.391], [7.695, 9.2, 5.7], [1.208, 8.831, 0.273], [10.097, 2.678, 5.488], [2.742, 0.712, 0.535], [9.646, 9.709, 7.111], [2.267, 4.026, 6.591], [9.469, 6.649, 2.238], [0.377, 0.523, 1.733], [4.048, 4.522, 4.626], [0.404, 5.89, 6.609], [7.586, 7.449, 0.76], [5.007, 5.677, 7.418], [3.744, 2.197, 5.484], [9.794, 0.128, 4.508], [5.795, 5.193, 0.07], [2.134, 6.025, 8.503], [9.094, 1.395, 8.53], [1.469, 1.323, 8.696], [8.133, 0.997, 1.396], [2.365, 9.301, 2.576], [7.401, 7.882, 3.578], [5.474, 0.126, 5.023]], "Si": [[0.242, 3.502, 4.066], [8.154, 6.088, 1.567], [2.847, 3.455, 5.083], [10.303, 9.337, 5.611], [1.356, 4.96, 7.599], [8.091, 7.787, 5.073], [6.803, 0.256, 5.863], [1.73, 9.978, 1.296], [7.15, 5.141, 9.406], [0.554, 6.329, 4.976], [3.603, 5.914, 3.774], [6.315, 6.642, 3.88], [5.383, 4.861, 1.69], [10.072, 4.339, 10.24], [6.113, 6.759, 7.064], [3.06, 1.02, 9.232], [9.119, 1.631, 4.633], [7.229, 8.048, 9.612], [8.443, 10.27, 8.09], [5.326, 9.514, 8.228], [0.137, 2.21, 8.992], [9.555, 1.721, 1.631]], "Sr": [[1.507, 6.927, 1.838], [1.401, 8.561, 8.224], [5.577, 2.252, 3.905], [4.138, 6.776, 9.586], [8.578, 4.273, 6.577], [2.627, 3.276, 1.319], [3.516, 9.117, 4.718], [4.729, 3.358, 7.384], [6.444, 1.87, 10.21], [8.94, 9.068, 2.064]]}}, "run_times": ["a learned potential's quench at 7 K/ps in LAMMPS, 4 melts to a run, 4 runs (397 to 400 atoms): 4,275 to 4,662 s each on 4 vCPUs (AMD EPYC).", "a learned potential's quench of 6 small cells in LAMMPS (78 atoms): 188 s on 4 vCPUs (AMD EPYC).", "r²SCAN relaxation, 6 runs (78 atoms): 23 to 56 s each on 16 vCPUs (AMD EPYC).", "r²SCAN single point, 6 runs (78 atoms): 6 to 10 s each on 16 vCPUs (AMD EPYC).", "HSE06 single point, 6 runs (78 atoms): 14 to 22 s each on 16 vCPUs (AMD EPYC)."]}